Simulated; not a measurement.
{"title": "Diffusion of Re through Nb₄N₃, as an interstitial", "series": ["Guests in Nb₄N₃, between the sites", "Re in conducting nitrides, between the sites"], "method": "Plane-wave PAW DFT in our DFT code, in a neutral periodic cell of the ideal crystal, of fixed size, at 0 K, with no zero-point energy or spin–orbit coupling. The learned potential PET-OMat-S 1.0 proposed starting structures, and gives none of the values. r²SCAN relaxed them with quicker settings: a 2×2×2 k-mesh, a smearing of 0.2 eV, coarser grids, larger cores for a host's late metals, and plane waves that fade out around 390 eV. r²SCAN's energies are single points at those structures, on a 6×6×6 mesh (interpolated from a coarser one) with that cutoff at 510 eV and a search for lower electronic and magnetic states, and are extrapolated from a smearing of 0.1 eV to none. PBEsol, RPBE and optB86b-vdW gave single points on the coarse mesh, with spin only where r²SCAN has moments and with those structures stretched to each one's own lattice, and take r²SCAN's correction for the mesh.", "search": "Since a low form had been set aside, a wider search let a displaced atom go about 6.1 Å from the guest, in place of 4.7. That one is kept, and with the quicker settings its highest saddle lay 0.08 eV lower in r²SCAN. In it the potential found 34 forms and tried 146 paths between them. Over all the searches, r²SCAN made 94 relaxations, screened the saddles that could matter by single points, and made 87 climbing-image elastic bands, from bent starts. No saddle's vibrations were calculated. The search lets the guest push out a host atom that stays near, but adds no other defect to the ideal crystal. This is diffusion through the perfect lattice, while in a real film grain boundaries are often much faster.", "definitions": "The migration barrier is the highest saddle of the lowest path found on which the guest can travel without end, over the defect's lowest form. The highest saddle over the guest's own element is the solution energy plus the barrier. The guest comes from hexagonal close-packed Re. A relaxation volume is by how much the defect would swell the crystal at a fixed shape (which the bulk modulus also assumes), and directions are on the conventional cell's three axes.", "known_errors": "Interstitials' barriers in compounds haven't been checked against measurements. In tests, a final mesh 1.6 times as dense moved 9 barriers by 0.01 eV on average (0.4% of their size, and 0.03 eV at most), and 21 vacancies' formation energies by 0.03 eV on average (1.4% of their size, and 0.13 eV at most). Cells of twice the size moved 14 barriers by 0.09 eV on average (3.0% of their size, and 0.39 eV at most), and 12 vacancies' formation energies by 0.07 eV on average (2.3% of their size, and 0.29 eV at most). VASP in our DFT code's place moved 7 barriers by 0.01 eV on average (0.3% of their size, and 0.02 eV at most), and 4 vacancies' formation energies by 0.01 eV on average (0.3% of their size, and 0.02 eV at most). The search can miss a lower path or form. Of 53 routes that a test searched again, twice as hard and with other potentials, 4 ended with a saddle or a resting form over 0.1 eV lower, and 2 with one that much higher, by up to 23% of the barrier. ", "doubts": ["Some of these results are doubtful; see the notes after them."], "host": {"name": "Nb₄N₃", "structure": "Nb₄N₃ type, which is rock salt with ordered vacancies on a quarter of the nitrogen sites", "space_group": "I4/mmm (139)", "r²SCAN lattice constants, Å": [4.396, 4.396, 8.615], "r²SCAN bulk modulus, GPa": 299, "supercell": "112 sites, at least 12.31 Å from their images", "formation energy, eV per atom": {"r²SCAN": -1.13, "PBEsol": -1.17, "RPBE": -0.84, "optB86b-vdW": -1.16}, "r²SCAN mean Bader charges, e": {"Nb": 1.36, "N": -1.82}, "r²SCAN chemical potentials, in eV from the pure elements'": {"Nb-rich (where N vacancies cost nothing)": {"Nb": -0.1, "N": -2.51}, "N-rich (where Nb vacancies cost nothing)": {"Nb": -1.73, "N": -0.34}}}, "values": {"migration barrier, eV": {"r²SCAN": 2.64, "PBEsol": 2.63, "RPBE": 2.32, "optB86b-vdW": 2.59}, "solution energy, eV": {"r²SCAN": 7.31, "PBEsol": 7.26, "RPBE": 6.99, "optB86b-vdW": 7.09}, "highest saddle over the guest's own element, eV": {"r²SCAN": 9.95, "PBEsol": 9.88, "RPBE": 9.32, "optB86b-vdW": 9.68}, "directions": "That barrier is for travel within the (0 0 1) plane or any equivalent.", "migration barrier in all three dimensions (an upper bound), eV": {"r²SCAN": 2.88, "PBEsol": 3.15, "RPBE": 2.75, "optB86b-vdW": 3.02}, "agreement": "r²SCAN, PBEsol, RPBE and optB86b-vdW put the migration barrier from 2.32 to 2.64 eV, a spread of 12% of r²SCAN's value."}, "rates": {"about": "Each is log₁₀ of a rate in s⁻¹, as ν exp(−E/kT) with that functional's energy. ν is 9.7 THz, the frequency in a sine-shaped well of the limiting hop's r²SCAN height, length and mass. That leaves out the entropy and the number of equivalent hops, which can add two or more decades, and an error of 0.1 eV is 0.75 decades at 400 °C.", "one interstitial's passages over the highest saddle": {"100 °C": {"r²SCAN": -22.7, "PBEsol": -22.5, "RPBE": -18.4, "optB86b-vdW": -22.0}, "400 °C": {"r²SCAN": -6.8, "PBEsol": -6.7, "RPBE": -4.4, "optB86b-vdW": -6.4}, "800 °C": {"r²SCAN": 0.6, "PBEsol": 0.7, "RPBE": 2.1, "optB86b-vdW": 0.8}}}, "the lowest form, in r²SCAN": {"form": "The guest lies off the sites, 1.79 Å from the nearest.", "guest's nearest atoms' distances, Å": {"N": [2.3, 2.3, 2.31], "Nb": [2.36, 2.36, 2.38, 2.65, 2.81, 2.81, 2.92]}, "guest's Bader charge, e": -0.49, "guest's Bader volume, Å³": 16.0, "guest's moment, μB": 0.0, "relaxation volume, Å³": 18.4, "atoms around the guest (x y z from it, Å)": "N 1.55 0.57 -1.60; N -0.57 -1.55 -1.60; N 1.60 -1.60 0.47; Nb 2.14 0.75 0.65; Nb -0.75 -2.14 0.65; Nb -0.86 0.85 -2.05; Nb -0.51 0.51 2.55; Nb -0.51 2.72 0.45; Nb -2.72 0.51 0.45; Nb 1.63 -1.63 -1.79; N 1.74 0.59 2.71; N -0.59 -1.74 2.71; N 1.71 2.82 0.46; N -2.82 -1.71 0.46; N -0.55 2.88 -1.71; N -2.88 0.54 -1.71"}, "the highest saddle, in r²SCAN": {"on a hop in which": "an atom of N moves 3.15 Å", "that atom's nearest atoms' distances, Å": {"Nb": [1.9, 1.9, 2.13, 2.34]}, "guest's nearest atoms' distances, Å": {"N": [2.29, 2.37], "Nb": [2.33, 2.37, 2.38, 2.66, 2.76, 2.83, 2.88]}, "guest's Bader charge, e": -0.79, "guest's Bader volume, Å³": 17.6, "guest's moment, μB": 0.0, "relaxation volume, Å³": 25.1, "atoms around the guest (x y z from it, Å)": "N -1.61 1.56 0.44; Nb 0.69 2.15 0.60; Nb -2.16 -0.77 0.58; N -1.57 -0.60 -1.67; Nb 0.79 -0.79 -2.10; Nb 0.49 -0.57 2.55; Nb 2.68 -0.53 0.41; Nb 0.50 -2.76 0.37; Nb -1.62 1.59 -1.76; N 0.57 1.68 2.67; N -1.77 -0.60 2.63; N 1.45 1.15 -2.67; N 2.79 1.69 0.53; N -1.73 -2.84 0.40; N 2.88 -0.66 -1.73; N 0.53 -2.88 -1.77; Nb -1.62 1.59 2.63"}, "path": {"about": "Energies here are r²SCAN's with the quicker settings, over form A, which is the lowest with the final ones. These hops can be repeated without end, and each round advances the guest by 3.11 Å along [1 -1 0] on average.", "forms": {"A": {"energy, eV": 0.0, "form": "The guest lies off the sites, 1.79 Å from the nearest."}, "B": {"energy, eV": 0.48, "form": "The guest lies off the sites, 2.06 Å from the nearest."}, "C": {"energy, eV": 0.45, "form": "The guest lies off the sites, 1.74 Å from the nearest. Empty or shared site: N (2.4 Å from the guest). An atom of N (5.0 Å from the guest) lies off the sites, 2.16 Å from an atom of Nb."}, "D": {"energy, eV": 0.74, "form": "The guest lies off the sites, 1.27 Å from the nearest. Empty or shared sites: N (1.3 Å from the guest), Nb (1.6 Å from the guest). An atom of Nb (2.3 Å from the guest) lies off the sites, 2.06 Å from an atom of N. An atom of N (4.1 Å from the guest) lies off the sites, 2.17 Å from an atom of Nb."}, "E": {"energy, eV": 0.77, "form": "The guest lies off the sites, 1.11 Å from the nearest. Empty or shared sites: N (1.1 Å from the guest), Nb (1.5 Å from the guest). An atom of Nb (2.3 Å from the guest) lies off the sites, 2.1 Å from an atom of N. An atom of N (4.2 Å from the guest) lies off the sites, 2.15 Å from an atom of Nb."}}, "hops": [{"from": "A", "to": "B", "in which": "the guest moves 0.9 Å", "top, eV": 0.59}, {"from": "B", "to": "A", "in which": "the guest moves 0.9 Å", "top, eV": 0.59}, {"from": "A", "to": "C", "in which": "an atom of N moves 3.15 Å", "top, eV": 2.69}, {"from": "C", "to": "D", "in which": "the guest moves 1.17 Å", "top, eV": 0.86}, {"from": "D", "to": "E", "in which": "the guest moves 0.74 Å and an atom of Nb moves 0.61 Å", "top, eV": 0.84}, {"from": "E", "to": "E", "in which": "an atom of Nb moves 0.6 Å and the guest moves 0.6 Å", "top, eV": 0.88}, {"from": "E", "to": "D", "in which": "the guest moves 0.74 Å and an atom of Nb moves 0.61 Å", "top, eV": 0.84}, {"from": "D", "to": "C", "in which": "the guest moves 1.17 Å", "top, eV": 0.86}, {"from": "C", "to": "A", "in which": "an atom of N moves 3.15 Å", "top, eV": 2.69}]}, "notes_on_the_results": {"doubts": ["The search stopped with hops still untried that might give a lower path."]}, "run_times": ["r²SCAN relaxation of the perfect supercell, in our DFT code (112 atoms): 61 s on 16 vCPUs (AMD EPYC).", "r²SCAN single points at the full cutoff, on the fine mesh with a search for lower electronic states, and on the coarse mesh, in our DFT code (112 atoms): 877 s on 16 vCPUs (AMD EPYC).", "single points in PBEsol, RPBE, optB86b-vdW, in our DFT code (112 atoms): 143 s on 8 vCPUs (AMD EPYC).", "relaxations of a reference crystal or molecule in each functional, in our DFT code, 8 runs (1 to 7 atoms): 7 to 106 s each on 8 vCPUs (AMD EPYC).", "a search for forms and paths with the learned potential PET-OMat-S 1.0, which only proposes structures, 2 runs (113 atoms): 2,393 to 2,947 s each on 8 vCPUs (AMD EPYC).", "a stretch of the search for the lowest path, which is many r²SCAN relaxations and elastic bands, in our DFT code, 2 runs (113 atoms): 1,173 to 1,325 s each on one H100.", "r²SCAN single points at the full cutoff, on the fine mesh with a search for lower electronic states, and on the coarse mesh, in our DFT code, 5 runs (113 atoms): 40 to 51 s each on one H100.", "single points in PBEsol, RPBE, optB86b-vdW, in our DFT code (113 atoms): 30 s on one H100."]}